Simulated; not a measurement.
{"material": "P6₃/mmc WS₂(0001) on I4₁/amd ScVO₄(101)", "family": "junctions of semiconductors and insulators", "design": {"substrate": "ScVO4", "film": "WS2", "fit": 1}, "method": "One abrupt interface between two stoichiometric slabs in vacuum, at 0 K, with the film strained to the substrate. Indices are on the axes of each space group's standard setting. Each crystal was relaxed beforehand in r²SCAN+rVV10 in VASP. The learned potential PET-MAD ranked its faces and endings, and with D3 chose the arrangement, and but for magnetic metals and some other magnets set the film's thinning and inner displacements and each slab's far face, which DFT holds as they are. r²SCAN+rVV10 in our DFT code (PAW, 480 eV, dipole correction) relaxed up to 6 Å on each side of the interface, and the same atoms of each slab alone, for up to three pairs of endings. The values are those of the pair with the highest work of separation less the cost of its two cuts, which is the potential's less what the bare slabs gain in DFT. Band edges are those of the unstrained bulk crystals in HSE06, plus any spin–orbit shift from r²SCAN in VASP, lined up by the atoms' potentials in each slab's middle, and followed to the interface along any field there.", "check_against_measurements": {"summary": "The valence offsets were compared with published measurements on 103 pairs, whatever face was measured, and the conduction offsets on 40, many of them derived from measured gaps. They were 0.91 and 0.93 eV off (root mean square). Half of the valence offsets were within 0.38 eV, but 19 missed by over 1 eV, and the worst by 3.9 eV. Sorted afterwards, those with a face that is said to be made neutral by a partly filled plane, or with a warning of a field, did no better than predicting no change, and those with a gap of over 6 eV were about 1.2 eV off. The work and the dipole are unchecked. About a fifth of the library was added after this comparison: most of its magnets, ordered alloys and semimetals, every crystal of over 24 atoms, and those with Pr, Nd or a noble gas.", "properties": {"valence offset": {"bar": "missed, with a mean error in a change of 0.92 eV, against a bar of 0.35 and 1.76 for predicting no change", "least_change_taken_as_resolved": "0.95 eV"}, "conduction offset": {"bar": "missed, with a mean error in a change of 0.70 eV, against a bar of 0.35 and 1.42 for predicting no change", "least_change_taken_as_resolved": "0.95 eV"}}}, "warnings": ["Nothing tests how far the two crystals would react in time, or whether this interface could be grown. Other faces, endings or oxygen contents can give very different values."], "substrate": {"formula": "ScVO4", "space_group": "I4_1/amd", "lattice_lengths_A": [6.775, 6.775, 6.118], "face": "(101)", "cells_in_the_ending": 1, "outer_planes_before_relaxing": "Sc, O₃ at 0.4 Å, VO at 1.1 Å, VO at 2.3 Å", "on_the_relaxed_bare_face": "each element's outermost atom lies at a depth of 0.0 Å for O, 0.2 Å for Sc and 0.8 Å for V", "hse06_gap_eV": 4.14, "r2scan_rvv10_gap_without_spin_orbit_coupling_eV": 2.99, "spin_orbit_coupling_included": false, "bare_ionisation_energy_eV": 7.4, "bare_electron_affinity_eV": 3.26}, "film": {"formula": "WS2", "space_group": "P6_3/mmc", "lattice_lengths_A": [3.167, 3.167, 12.419], "face": "(0001)", "cells_in_the_ending": 1, "outer_planes_before_relaxing": "S, W at 1.6 Å", "on_the_relaxed_bare_face": "each element's outermost atom lies at a depth of 0.0 Å for S and 1.6 Å for W", "note": "The lattice lengths are the unstrained crystal's, and the bare levels the strained film's.", "hse06_gap_eV": 1.5, "r2scan_rvv10_gap_without_spin_orbit_coupling_eV": 1.11, "spin_orbit_coupling_included": true, "bare_ionisation_energy_eV": 5.49, "bare_electron_affinity_eV": 3.99}, "fit": "7 cells of WS₂(0001) on 2 of ScVO₄(101), with [1-100] along [1-1-1], in 61.8 Å² and 180 atoms; the film is strained by +4.3% and −2.5% in the plane and +0.3% along its normal", "values": {"valence_offset_eV": 1.76, "conduction_offset_eV": -0.88, "work_of_separation_J_per_m2": 0.39, "shortest_distance_across_A": 2.96, "interface_dipole_eV": -0.16, "alignment": "straddling (type I), with the lower conduction edge in WS₂ and the higher valence edge in WS₂"}, "standard_errors": {}, "definitions": {"valence_offset_eV": "The film's valence edge less the substrate's.", "conduction_offset_eV": "The film's conduction edge less the substrate's.", "work_of_separation_J_per_m2": "The energy to part the interface into two relaxed slabs, with the film still strained.", "shortest_distance_across_A": "The shortest distance between an atom of the substrate and one of the film.", "interface_dipole_eV": "How far joining raises the film's levels against the substrate's, from where a common vacuum level puts them."}, "search": ["the learned potential PET-MAD, with D3's dispersion, relaxed 32 placings, and has a work of separation of 0.44 J/m² for this one", "ScVO₄ ends, before relaxing and in one cell of its face, in Sc, O₃ at 0.4 Å, VO at 1.1 Å, VO at 2.3 Å", "WS₂ ends, before relaxing and in one cell of its face, in S, W at 1.6 Å"], "other_endings": [], "bonding": "shortest distance across 2.96 Å (S–Sc, the film's atom first); contacts within 1.17 times their covalent radii and 0.7 Å of both atoms' shortest: S–Sc 3.2 per nm² at 2.96–2.99 Å", "structure": {"cell_A": [[5.684, 0.0, 0.0], [-2.392, 10.88, 0.0], [0.0, 0.0, 56.0]], "symbols": "Sc O O O O V V O O O O Sc Sc O O O O V V O O O O Sc Sc O O O O V V O O O O Sc Sc O O O O V V O O O O Sc Sc O O O O V V O O O O Sc Sc O O O O V V O O O O Sc Sc O O O O V V O O O O Sc Sc O O O O V V O O O O Sc S W S S W S S W S S W S S W S S W S S W S S W S S W S S W S S W S S W S S W S S W S S W S S W S S W S S W S S W S S W S S W S S W S S W S S W S S W S S W S S W S S W S", "substrate_atoms": 96, "positions_from_the_learned_potential_A": [[1.3, 0.97, 7.76], [-0.12, 2.42, 7.51], [3.92, 4.63, 7.52], [1.24, 5.14, 8.03], [2.87, 2.13, 8.21], [4.25, 3.16, 8.28], [1.34, 5.21, 9.67], [1.1, 0.82, 9.77], [4.39, 3.26, 10.01], [3.98, 0.38, 10.43], [1.52, 3.7, 10.43], [2.61, 1.94, 10.74], [-0.32, 3.98, 11.84], [2.27, 0.04, 12.21], [0.7, 2.16, 12.21], [3.55, 2.64, 12.44], [1.18, 5.09, 12.93], [0.9, 0.67, 13.0], [3.74, 2.78, 14.13], [-0.57, 3.79, 14.2], [1.09, 0.81, 14.68], [2.37, 3.39, 14.94], [3.93, 1.29, 14.94], [0.9, 4.89, 15.27], [2.1, 1.56, 16.4], [0.62, 3.05, 16.72], [-0.94, 5.15, 16.72], [0.26, 0.19, 16.98], [3.57, 2.65, 17.47], [-0.75, 3.67, 17.54], [0.45, 0.33, 18.67], [1.82, 1.35, 18.74], [-0.58, 3.79, 19.24], [4.75, 0.94, 19.46], [2.28, 4.28, 19.46], [3.31, 2.46, 19.83], [0.41, 4.52, 20.93], [3.03, 0.61, 21.25], [1.47, 2.73, 21.27], [4.28, 3.2, 21.61], [0.23, 0.19, 21.92], [1.64, 1.22, 22.03], [4.44, 3.3, 23.33], [0.13, 4.34, 23.39], [1.75, 1.26, 23.68], [3.09, 3.98, 24.1], [4.75, 1.83, 24.07], [0.01, 0.02, 23.97], [2.95, 6.41, 7.76], [1.53, 7.86, 7.51], [-0.12, 10.07, 7.52], [2.88, 10.58, 8.03], [-1.17, 7.57, 8.21], [0.21, 8.6, 8.28], [2.98, 10.65, 9.67], [2.74, 6.26, 9.77], [0.35, 8.7, 10.01], [-0.06, 5.82, 10.43], [3.16, 9.14, 10.43], [-1.43, 7.38, 10.74], [1.33, 9.42, 11.84], [3.92, 5.48, 12.21], [2.35, 7.6, 12.21], [-0.49, 8.08, 12.44], [2.82, 10.53, 12.93], [2.55, 6.11, 13.0], [-0.3, 8.22, 14.13], [1.07, 9.23, 14.2], [2.74, 6.25, 14.68], [-1.66, 8.83, 14.94], [-0.1, 6.73, 14.94], [2.55, 10.33, 15.27], [3.74, 7.0, 16.4], [2.27, 8.49, 16.72], [0.71, 10.59, 16.72], [1.9, 5.63, 16.98], [-0.47, 8.09, 17.47], [0.9, 9.11, 17.54], [2.1, 5.77, 18.67], [3.46, 6.79, 18.74], [1.06, 9.22, 19.24], [0.72, 6.39, 19.45], [-1.76, 9.72, 19.45], [-0.72, 7.9, 19.84], [2.04, 9.96, 20.89], [-0.98, 6.08, 21.25], [3.14, 8.2, 21.28], [0.3, 8.63, 21.62], [1.92, 5.64, 21.9], [3.31, 6.68, 22.03], [0.37, 8.72, 23.35], [1.7, 9.79, 23.56], [3.42, 6.72, 23.68], [-1.03, 9.38, 24.04], [0.72, 7.25, 24.11], [1.7, 5.46, 23.95], [1.18, 0.55, 48.49], [-0.32, 9.87, 46.93], [1.17, 0.56, 45.38], [-0.3, 9.86, 42.31], [1.19, 0.55, 40.76], [-0.3, 9.86, 39.21], [1.19, 0.54, 36.09], [-0.3, 9.86, 34.54], [1.19, 0.54, 32.98], [-0.26, 9.86, 29.93], [1.26, 0.55, 28.37], [-0.24, 9.86, 26.83], [1.31, 3.66, 48.49], [2.2, 2.1, 46.93], [1.3, 3.67, 45.38], [2.22, 2.09, 42.31], [1.32, 3.66, 40.76], [2.22, 2.09, 39.21], [1.32, 3.65, 36.09], [2.22, 2.09, 34.54], [1.32, 3.65, 32.98], [2.27, 2.1, 29.91], [1.35, 3.64, 28.34], [2.26, 2.09, 26.79], [4.08, 2.11, 48.49], [4.98, 0.54, 46.93], [4.08, 2.11, 45.38], [4.99, 0.54, 42.31], [4.1, 2.1, 40.76], [5.0, 0.54, 39.21], [4.1, 2.1, 36.09], [5.0, 0.53, 34.54], [4.1, 2.1, 32.98], [5.04, 0.55, 29.91], [4.14, 2.1, 28.34], [5.05, 0.51, 26.82], [1.43, 6.77, 48.49], [2.33, 5.21, 46.93], [1.43, 6.78, 45.38], [2.35, 5.2, 42.31], [1.45, 6.77, 40.76], [2.35, 5.2, 39.21], [1.45, 6.76, 36.09], [2.35, 5.19, 34.54], [1.45, 6.76, 32.98], [2.37, 5.19, 29.89], [1.47, 6.78, 28.37], [2.35, 5.22, 26.81], [4.21, 5.22, 48.49], [-0.58, 3.65, 46.93], [4.21, 5.22, 45.38], [-0.56, 3.64, 42.31], [4.23, 5.21, 40.76], [-0.56, 3.64, 39.21], [4.23, 5.21, 36.09], [-0.56, 3.64, 34.54], [4.23, 5.21, 32.98], [-0.53, 3.64, 29.89], [4.26, 5.21, 28.35], [-0.53, 3.65, 26.79], [1.56, 9.88, 48.49], [2.46, 8.31, 46.93], [1.56, 9.88, 45.38], [2.47, 8.31, 42.31], [1.58, 9.87, 40.76], [2.48, 8.31, 39.21], [1.58, 9.87, 36.09], [2.48, 8.3, 34.54], [1.58, 9.87, 32.98], [2.51, 8.3, 29.93], [1.62, 9.86, 28.38], [2.51, 8.31, 26.82], [-1.34, 8.33, 48.49], [-0.45, 6.76, 46.93], [-1.35, 8.33, 45.38], [-0.43, 6.75, 42.31], [-1.33, 8.32, 40.76], [-0.43, 6.75, 39.21], [-1.33, 8.32, 36.09], [-0.43, 6.75, 34.54], [-1.33, 8.32, 32.98], [-0.41, 6.74, 29.92], [-1.29, 8.32, 28.38], [-0.41, 6.76, 26.81]], "relaxed_positions_A": [[1.3, 0.97, 7.76], [-0.12, 2.42, 7.51], [3.92, 4.63, 7.52], [1.24, 5.14, 8.03], [2.87, 2.13, 8.21], [4.25, 3.16, 8.28], [1.34, 5.21, 9.67], [1.1, 0.82, 9.77], [4.39, 3.26, 10.01], [3.98, 0.38, 10.43], [1.52, 3.7, 10.43], [2.61, 1.94, 10.74], [-0.32, 3.98, 11.84], [2.27, 0.04, 12.21], [0.7, 2.16, 12.21], [3.55, 2.64, 12.44], [1.18, 5.09, 12.93], [0.9, 0.67, 13.0], [3.74, 2.78, 14.13], [-0.57, 3.79, 14.2], [1.09, 0.81, 14.68], [2.37, 3.39, 14.94], [3.93, 1.29, 14.94], [0.9, 4.89, 15.27], [2.1, 1.56, 16.4], [0.62, 3.05, 16.72], [-0.94, 5.15, 16.72], [0.26, 0.19, 16.98], [3.57, 2.65, 17.47], [-0.75, 3.67, 17.54], [0.45, 0.33, 18.67], [1.82, 1.35, 18.74], [-0.58, 3.79, 19.23], [4.75, 0.94, 19.45], [2.28, 4.28, 19.46], [3.31, 2.46, 19.83], [0.4, 4.51, 20.92], [3.04, 0.61, 21.25], [1.47, 2.74, 21.27], [4.29, 3.19, 21.6], [0.23, 0.19, 21.91], [1.65, 1.21, 22.02], [4.43, 3.3, 23.32], [0.13, 4.34, 23.4], [1.75, 1.25, 23.68], [3.08, 3.97, 24.09], [4.74, 1.82, 24.07], [0.01, 0.02, 23.95], [2.95, 6.41, 7.76], [1.53, 7.86, 7.51], [-0.12, 10.07, 7.52], [2.88, 10.58, 8.03], [-1.17, 7.57, 8.21], [0.21, 8.6, 8.28], [2.98, 10.65, 9.67], [2.74, 6.26, 9.77], [0.35, 8.7, 10.01], [-0.06, 5.82, 10.43], [3.16, 9.14, 10.43], [-1.43, 7.38, 10.74], [1.33, 9.42, 11.84], [3.92, 5.48, 12.21], [2.35, 7.6, 12.21], [-0.49, 8.08, 12.44], [2.82, 10.53, 12.93], [2.55, 6.11, 13.0], [-0.3, 8.22, 14.13], [1.07, 9.23, 14.2], [2.74, 6.25, 14.68], [-1.66, 8.83, 14.94], [-0.1, 6.73, 14.94], [2.55, 10.33, 15.27], [3.74, 7.0, 16.4], [2.27, 8.49, 16.72], [0.71, 10.59, 16.72], [1.9, 5.63, 16.98], [-0.47, 8.09, 17.47], [0.9, 9.11, 17.54], [2.1, 5.77, 18.67], [3.46, 6.79, 18.74], [1.06, 9.23, 19.23], [0.72, 6.39, 19.45], [-1.76, 9.72, 19.45], [-0.72, 7.9, 19.84], [2.04, 9.96, 20.89], [-0.98, 6.07, 21.24], [3.14, 8.2, 21.28], [0.3, 8.63, 21.62], [1.91, 5.64, 21.9], [3.31, 6.68, 22.02], [0.37, 8.72, 23.35], [1.69, 9.79, 23.54], [3.42, 6.71, 23.67], [-1.04, 9.37, 24.03], [0.72, 7.24, 24.1], [1.7, 5.46, 23.94], [1.17, 0.59, 48.54], [-0.33, 9.9, 46.98], [1.17, 0.59, 45.43], [-0.31, 9.89, 42.37], [1.19, 0.58, 40.81], [-0.31, 9.9, 39.26], [1.19, 0.58, 36.14], [-0.31, 9.89, 34.59], [1.19, 0.58, 33.03], [-0.26, 9.86, 29.94], [1.25, 0.55, 28.38], [-0.24, 9.86, 26.85], [1.3, 3.7, 48.54], [2.19, 2.13, 46.98], [1.3, 3.7, 45.43], [2.21, 2.12, 42.37], [1.32, 3.69, 40.81], [2.21, 2.12, 39.26], [1.32, 3.69, 36.14], [2.21, 2.12, 34.59], [1.32, 3.69, 33.03], [2.27, 2.1, 29.92], [1.35, 3.65, 28.35], [2.26, 2.08, 26.8], [4.08, 2.14, 48.54], [4.97, 0.58, 46.98], [4.08, 2.15, 45.43], [4.99, 0.57, 42.37], [4.1, 2.14, 40.81], [4.99, 0.57, 39.26], [4.1, 2.13, 36.14], [4.99, 0.56, 34.59], [4.1, 2.13, 33.03], [5.04, 0.55, 29.92], [4.14, 2.11, 28.35], [5.06, 0.51, 26.83], [1.43, 6.81, 48.54], [2.32, 5.24, 46.98], [1.43, 6.81, 45.43], [2.34, 5.23, 42.37], [1.45, 6.8, 40.81], [2.34, 5.23, 39.26], [1.45, 6.79, 36.14], [2.34, 5.23, 34.59], [1.45, 6.79, 33.03], [2.38, 5.19, 29.91], [1.47, 6.78, 28.38], [2.36, 5.22, 26.82], [4.21, 5.25, 48.54], [-0.58, 3.68, 46.98], [4.2, 5.25, 45.43], [-0.57, 3.68, 42.37], [4.22, 5.25, 40.81], [-0.56, 3.68, 39.26], [4.22, 5.24, 36.14], [-0.56, 3.67, 34.59], [4.22, 5.24, 33.03], [-0.52, 3.64, 29.91], [4.27, 5.21, 28.36], [-0.52, 3.65, 26.8], [1.56, 9.91, 48.54], [2.45, 8.35, 46.98], [1.56, 9.92, 45.43], [2.47, 8.34, 42.37], [1.58, 9.91, 40.81], [2.47, 8.34, 39.26], [1.58, 9.9, 36.14], [2.47, 8.34, 34.59], [1.58, 9.9, 33.03], [2.51, 8.3, 29.94], [1.62, 9.87, 28.39], [2.52, 8.31, 26.82], [-1.35, 8.36, 48.54], [-0.46, 6.79, 46.98], [-1.35, 8.36, 45.43], [-0.44, 6.79, 42.37], [-1.33, 8.35, 40.81], [-0.44, 6.79, 39.26], [-1.33, 8.35, 36.14], [-0.44, 6.78, 34.59], [-1.33, 8.35, 33.03], [-0.4, 6.74, 29.93], [-1.29, 8.32, 28.39], [-0.41, 6.76, 26.82]], "largest_force_eV_per_A": 0.016}, "run_times": ["structure search with the learned potential PET-MAD and D3 (180 atoms): 383 s on 16 vCPUs (AMD EPYC).", "r²SCAN+rVV10 potentials and edges of a bulk crystal in our DFT code, 2 runs (6 to 12 atoms): 7 s each on 16 vCPUs (AMD EPYC).", "HSE06 band edges of a bulk crystal in our DFT code, 2 runs (6 to 12 atoms): 10 s each on 16 vCPUs (AMD EPYC).", "r²SCAN+rVV10 relaxation of a slab in our DFT code, 3 runs (84 to 180 atoms): 59 to 460 s each on 16 vCPUs (AMD EPYC).", "r²SCAN+rVV10 single point of a slab in our DFT code, 3 runs (84 to 180 atoms): 21 to 217 s each on 16 vCPUs (AMD EPYC, Intel Xeon)."]}